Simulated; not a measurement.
{"formula": "MoRh6In", "space_group": "P4/mmm", "property": "Bader charges", "method": {"name": "r²SCAN, with Bader's analysis of the density", "program": "our DFT code", "known_error": "In our tests on over 100 crystals, our DFT code's and VASP's mean charges of an element differed by 0.01 e in the median, and by about 0.3 e at most, in perchlorates, where our DFT code's match a calculation with all the electrons."}, "notes": ["Sites are numbered by element in the order of the structure's list, and are given only where an element's atoms differ by 0.05 e or more.", "A Bader charge is not an oxidation state: in a salt it's usually smaller, and in an alloy it also counts how the atoms share the space.", "Our own script averages the atoms' charges, and gives any maximum of the density on a bond between two like atoms of a non-metal or metalloid to those atoms.", "Electrons between the atoms, as in an electride, count as an atom's unless the density has a maximum there."], "values": {"mean_charges_e": {"Mo": 1.1, "Rh": -0.31, "In": 0.78}, "charges_of_unlike_sites_e": {"Rh1": -0.28, "Rh2": -0.35, "Rh3": -0.31}, "mean_basin_volumes_Å3": {"Mo": 12.3, "Rh": 15.1, "In": 13.7}}, "structure": {"cell": {"a": 3.87, "c": 7.779}, "sites": [["Mo", "1a", 0, 0, 0], ["Rh", "1c", 0.5, 0.5, 0], ["Rh", "1d", 0.5, 0.5, 0.5], ["Rh", "4i", 0, 0.5, 0.2362], ["In", "1b", 0, 0, 0.5]], "relaxed_in": "r²SCAN", "starting_structure": "a guess, made by putting other elements into another crystal's structure, and relaxing or resizing it with learned potentials"}, "ground_state": {"method": "r²SCAN", "program": "our DFT code", "energy_above_hull_meV_per_atom": 0, "magnetic_order": "none"}, "run_times": {"this_property": ["Our DFT code, r²SCAN single point with Bader charges (8 atoms, 810 k-points): 23 s on 4 vCPUs (AMD EPYC)."]}}